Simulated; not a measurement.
{"formula": "Ca2NbIr3", "space_group": "P6_3/mmc", "property": "Bader charges", "method": {"name": "r²SCAN, with Bader's analysis of the density", "program": "our DFT code", "known_error": "In our tests on over 100 crystals, our DFT code's and VASP's mean charges of an element differed by 0.01 e in the median, and by about 0.3 e at most, in perchlorates, where our DFT code's match a calculation with all the electrons."}, "notes": ["A Bader charge is not an oxidation state: in a salt it's usually smaller, and in an alloy it also counts how the atoms share the space.", "Our own script averages the atoms' charges, and gives any maximum of the density on a bond between two like atoms of a non-metal or metalloid to those atoms.", "Electrons between the atoms, as in an electride, count as an atom's unless the density has a maximum there.", "The values leave out spin–orbit coupling."], "structure": {"cell": {"a": 5.633, "c": 8.121}, "sites": [["Ca", "4f", "1/3", "2/3", 0.0701], ["Nb", "2a", 0, 0, 0], ["Ir", "6h", 0.8264, 0.6528, 0.25]], "relaxed_in": "r²SCAN", "starting_structure": "a guess, made by putting other elements into another crystal's structure, and relaxing or resizing it with learned potentials"}, "values": {"mean_charges_e": {"Ca": 1.33, "Nb": 1.14, "Ir": -1.27}, "mean_basin_volumes_Å3": {"Ca": 12.3, "Nb": 15.2, "Ir": 23.9}}, "ground_state": {"method": "r²SCAN", "program": "our DFT code", "energy_above_hull_meV_per_atom": 0, "magnetic_order": "none"}, "run_times": {"this_property": ["Our DFT code, r²SCAN single point with Bader charges (12 atoms, 486 k-points): 34 s on 4 vCPUs (AMD EPYC)."]}}